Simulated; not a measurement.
{"material": "R-3m KTbS₂(10-14) on Fm-3m NaBr(100)", "family": "junctions of semiconductors and insulators", "design": {"substrate": "NaBr", "film": "KTbS2", "fit": 1}, "method": "One abrupt interface between two stoichiometric slabs in vacuum, at 0 K, with the film strained to the substrate. Indices are on the axes of each space group's standard setting. Each crystal was relaxed beforehand in r²SCAN+rVV10 in VASP. The learned potential PET-MAD ranked its faces and endings, and with D3 chose the arrangement, and but for magnetic metals and some other magnets set the film's thinning and inner displacements and each slab's far face, which DFT holds as they are. r²SCAN+rVV10 in our DFT code (PAW, 480 eV, dipole correction) relaxed up to 6 Å on each side of the interface, and the same atoms of each slab alone, for up to three pairs of endings. The values are those of the pair with the highest work of separation less the cost of its two cuts, which is the potential's less what the bare slabs gain in DFT. Band edges are those of the unstrained bulk crystals in HSE06, plus any spin–orbit shift from r²SCAN in VASP, lined up by the atoms' potentials in each slab's middle, and followed to the interface along any field there.", "check_against_measurements": {"summary": "The valence offsets were compared with published measurements on 103 pairs, whatever face was measured, and the conduction offsets on 40, many of them derived from measured gaps. They were 0.91 and 0.93 eV off (root mean square). Half of the valence offsets were within 0.38 eV, but 19 missed by over 1 eV, and the worst by 3.9 eV. Sorted afterwards, those with a face that is said to be made neutral by a partly filled plane, or with a warning of a field, did no better than predicting no change, and those with a gap of over 6 eV were about 1.2 eV off. The work and the dipole are unchecked. About a fifth of the library was added after this comparison: most of its magnets, ordered alloys and semimetals, every crystal of over 24 atoms, and those with Pr, Nd or a noble gas.", "properties": {"valence offset": {"bar": "missed, with a mean error in a change of 0.92 eV, against a bar of 0.35 and 1.76 for predicting no change", "least_change_taken_as_resolved": "0.95 eV"}, "conduction offset": {"bar": "missed, with a mean error in a change of 0.70 eV, against a bar of 0.35 and 1.42 for predicting no change", "least_change_taken_as_resolved": "0.95 eV"}}}, "known_limit": "Where our DFT code holds a lanthanide's 4f shell in the core, it uses pslibrary's PAW files with an added f projector. That projector was set by agreement with VASP, so a repeat in VASP isn't wholly independent. Our DFT code often warns that a k-mesh, which is shifted off Γ, lacks the crystal's symmetry. For 107 bulk crystals with that warning, the HSE06 gaps were within 0.1 eV of VASP's. Its effect on the slabs is untested.", "warnings": ["The 4f electrons of Tb are held in the core, as for a trivalent atom, by pslibrary's PAW files with an added f projector that was set by agreement with VASP.", "Nothing tests how far the two crystals would react in time, or whether this interface could be grown. Other faces, endings or oxygen contents can give very different values."], "substrate": {"formula": "NaBr", "space_group": "Fm-3m", "lattice_lengths_A": [5.89, 5.89, 5.89], "face": "(100)", "cells_in_the_ending": 1, "outer_planes_before_relaxing": "NaBr, NaBr at 2.9 Å", "on_the_relaxed_bare_face": "each element's outermost atom lies at a depth of 0.0 Å for Br and 0.1 Å for Na", "hse06_gap_eV": 5.34, "r2scan_rvv10_gap_without_spin_orbit_coupling_eV": 5.01, "spin_orbit_coupling_included": true, "bare_ionisation_energy_eV": 6.88, "bare_electron_affinity_eV": 1.54}, "film": {"formula": "KTbS2", "space_group": "R-3m", "lattice_lengths_A": [4.038, 4.038, 21.829], "face": "(10-14)", "cells_in_the_ending": 1, "outer_planes_before_relaxing": "KTbS, S at 0.4 Å, KTbS at 3.1 Å", "on_the_relaxed_bare_face": "each element's outermost atom lies at a depth of 0.0 Å for K, 0.0 Å for S and 0.4 Å for Tb", "note": "The lattice lengths are the unstrained crystal's, and the bare levels the strained film's.", "hse06_gap_eV": 3.14, "r2scan_rvv10_gap_without_spin_orbit_coupling_eV": 2.6, "spin_orbit_coupling_included": true, "bare_ionisation_energy_eV": 5.37, "bare_electron_affinity_eV": 2.23}, "fit": "1 cell of KTbS₂(10-14) on 2 of NaBr(100), with [1-210] along [011], in 34.7 Å² and 56 atoms; the film is strained by +3.1% and −3.6% in the plane and +0.4% along its normal", "values": {"valence_offset_eV": 1.53, "conduction_offset_eV": -0.67, "work_of_separation_J_per_m2": 0.65, "shortest_distance_across_A": 2.79, "interface_dipole_eV": 0.01, "alignment": "straddling (type I), with the lower conduction edge in KTbS₂ and the higher valence edge in KTbS₂"}, "standard_errors": {}, "definitions": {"valence_offset_eV": "The film's valence edge less the substrate's.", "conduction_offset_eV": "The film's conduction edge less the substrate's.", "work_of_separation_J_per_m2": "The energy to part the interface into two relaxed slabs, with the film still strained.", "shortest_distance_across_A": "The shortest distance between an atom of the substrate and one of the film.", "interface_dipole_eV": "How far joining raises the film's levels against the substrate's, from where a common vacuum level puts them."}, "search": ["the learned potential PET-MAD, with D3's dispersion, relaxed 32 placings, and has a work of separation of 0.72 J/m² for this one", "NaBr ends, before relaxing and in one cell of its face, in NaBr, NaBr at 2.9 Å", "KTbS₂ ends, before relaxing and in one cell of its face, in KTbS, S at 0.4 Å, KTbS at 3.1 Å", "the potential has no spin, and was given Y in place of Tb"], "other_endings": [], "bonding": "shortest distance across 2.79 Å (S–Na, the film's atom first); contacts within 1.17 times their covalent radii and 0.7 Å of both atoms' shortest: S–Na 5.8 per nm² at 2.79–3.01 Å, Tb–Br 2.9 per nm² at 2.99 Å, K–Br 2.9 per nm² at 3.13 Å", "structure": {"cell_A": [[4.165, 0.0, 0.0], [0.0, 8.33, 0.0], [0.0, 0.0, 51.84]], "symbols": "Na Br Na Br Na Br Na Br Na Br Na Br Na Br Na Br Na Br Na Br Na Br Na Br Na Br Na Br S K Tb S S K Tb S S K Tb S S K Tb S S K Tb S S K Tb S S K Tb S", "substrate_atoms": 28, "positions_from_the_learned_potential_A": [[0.0, 8.33, 6.76], [2.08, 2.08, 6.63], [2.09, 2.08, 9.62], [4.16, 8.33, 9.66], [0.0, 0.0, 12.59], [2.08, 2.08, 12.59], [2.08, 2.08, 15.54], [0.0, 0.0, 15.54], [0.0, 0.0, 18.48], [2.08, 2.08, 18.48], [2.09, 2.08, 21.37], [0.0, 8.31, 21.48], [0.0, 0.05, 24.45], [2.09, 2.07, 24.26], [0.0, 4.16, 6.76], [2.08, 6.24, 6.63], [2.09, 6.25, 9.62], [4.16, 4.16, 9.66], [0.0, 4.16, 12.59], [2.08, 6.25, 12.59], [2.08, 6.25, 15.54], [0.0, 4.16, 15.54], [0.0, 4.16, 18.48], [2.08, 6.25, 18.48], [2.09, 6.26, 21.37], [0.0, 4.19, 21.48], [0.01, 4.13, 24.42], [2.09, 6.31, 24.45], [0.01, 2.21, 45.2], [2.1, 4.6, 45.21], [2.09, 0.53, 44.81], [0.01, 6.98, 44.83], [2.09, 0.42, 42.18], [0.01, 2.79, 42.09], [0.01, 6.89, 42.09], [2.09, 5.09, 41.89], [0.01, 6.94, 39.32], [2.09, 0.95, 39.13], [2.09, 5.12, 39.13], [0.01, 3.3, 38.94], [2.09, 5.12, 36.37], [0.01, 7.46, 36.17], [0.01, 3.3, 36.17], [2.09, 1.48, 35.98], [0.01, 3.3, 33.41], [2.09, 5.64, 33.22], [2.09, 1.48, 33.22], [0.01, 7.99, 33.02], [2.09, 1.52, 30.49], [0.01, 3.86, 30.29], [0.01, 8.03, 30.25], [2.09, 6.21, 30.11], [0.0, 8.01, 27.49], [2.09, 2.04, 27.37], [2.09, 6.13, 27.39], [0.01, 4.4, 27.22]], "relaxed_positions_A": [[0.0, 8.33, 6.76], [2.08, 2.08, 6.63], [2.09, 2.08, 9.62], [4.16, 8.33, 9.66], [0.0, 0.0, 12.59], [2.08, 2.08, 12.59], [2.08, 2.08, 15.54], [0.0, 0.0, 15.54], [0.0, 0.0, 18.48], [2.08, 2.08, 18.48], [2.09, 2.08, 21.39], [0.0, 8.32, 21.45], [0.01, 0.05, 24.5], [2.09, 2.07, 24.26], [0.0, 4.16, 6.76], [2.08, 6.24, 6.63], [2.09, 6.25, 9.62], [4.16, 4.16, 9.66], [0.0, 4.16, 12.59], [2.08, 6.25, 12.59], [2.08, 6.25, 15.54], [0.0, 4.16, 15.54], [0.0, 4.16, 18.48], [2.08, 6.25, 18.48], [2.09, 6.26, 21.41], [0.0, 4.19, 21.45], [0.01, 4.14, 24.44], [2.09, 6.3, 24.43], [0.01, 2.21, 45.22], [2.09, 4.61, 45.23], [2.09, 0.53, 44.83], [0.01, 6.98, 44.85], [2.09, 0.43, 42.2], [0.01, 2.79, 42.11], [0.01, 6.89, 42.11], [2.09, 5.1, 41.91], [0.01, 6.94, 39.34], [2.09, 0.96, 39.15], [2.09, 5.12, 39.15], [0.01, 3.3, 38.96], [2.09, 5.12, 36.39], [0.01, 7.47, 36.19], [0.01, 3.3, 36.19], [2.09, 1.48, 36.0], [0.01, 3.3, 33.43], [2.09, 5.65, 33.24], [2.09, 1.48, 33.24], [0.01, 7.99, 33.04], [2.09, 1.53, 30.49], [0.01, 3.86, 30.31], [0.01, 8.04, 30.27], [2.09, 6.2, 30.12], [0.01, 8.02, 27.49], [2.09, 2.05, 27.39], [2.09, 6.13, 27.42], [0.01, 4.39, 27.22]], "largest_force_eV_per_A": 0.052}, "run_times": ["structure search with the learned potential PET-MAD and D3 (56 atoms): 111 s on 16 vCPUs (AMD EPYC).", "r²SCAN+rVV10 potentials and edges of a bulk crystal in our DFT code, 2 runs (2 to 4 atoms): 4 s each on 16 vCPUs (AMD EPYC).", "HSE06 band edges of a bulk crystal in our DFT code (2 atoms): 5 s on 16 vCPUs (AMD EPYC).", "HSE06 band edges of a bulk crystal in our DFT code (4 atoms): 38 s on 16 vCPUs (Intel Xeon).", "r²SCAN+rVV10 relaxation of a slab in our DFT code, 3 runs (28 to 56 atoms): 16 to 124 s each on 16 vCPUs (AMD EPYC, Intel Xeon).", "r²SCAN+rVV10 single point of a slab in our DFT code, 3 runs (28 to 56 atoms): 21 to 90 s each on 16 vCPUs (Intel Xeon)."]}